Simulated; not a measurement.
{"material": "P4₂/nmc ZrO₂(001) on Ia-3 Sc₂O₃(100)", "family": "junctions of semiconductors and insulators", "design": {"substrate": "Sc2O3", "film": "ZrO2 P4_2/nmc", "fit": 1}, "method": "One abrupt interface between two stoichiometric slabs in vacuum, at 0 K, with the film strained to the substrate. Indices are on the axes of each space group's standard setting. Each crystal was relaxed beforehand in r²SCAN+rVV10 in VASP. The learned potential PET-MAD ranked its faces and endings, and with D3 chose the arrangement, and but for magnetic metals and some other magnets set the film's thinning and inner displacements and each slab's far face, which DFT holds as they are. r²SCAN+rVV10 in our DFT code (PAW, 480 eV, dipole correction) relaxed up to 6 Å on each side of the interface, and the same atoms of each slab alone, for up to three pairs of endings. The values are those of the pair with the highest work of separation less the cost of its two cuts, which is the potential's less what the bare slabs gain in DFT. Band edges are those of the unstrained bulk crystals in HSE06, plus any spin–orbit shift from r²SCAN in VASP, lined up by the atoms' potentials in each slab's middle, and followed to the interface along any field there.", "check_against_measurements": {"summary": "The valence offsets were compared with published measurements on 103 pairs, whatever face was measured, and the conduction offsets on 40, many of them derived from measured gaps. They were 0.91 and 0.93 eV off (root mean square). Half of the valence offsets were within 0.38 eV, but 19 missed by over 1 eV, and the worst by 3.9 eV. Sorted afterwards, those with a face that is said to be made neutral by a partly filled plane, or with a warning of a field, did no better than predicting no change, and those with a gap of over 6 eV were about 1.2 eV off. The work and the dipole are unchecked. About a fifth of the library was added after this comparison: most of its magnets, ordered alloys and semimetals, every crystal of over 24 atoms, and those with Pr, Nd or a noble gas.", "properties": {"valence offset": {"bar": "missed, with a mean error in a change of 0.92 eV, against a bar of 0.35 and 1.76 for predicting no change", "least_change_taken_as_resolved": "0.95 eV"}, "conduction offset": {"bar": "missed, with a mean error in a change of 0.70 eV, against a bar of 0.35 and 1.42 for predicting no change", "least_change_taken_as_resolved": "0.95 eV"}}}, "warnings": ["Only those faces of Sc₂O₃ that have small cells were tried, so it may have one of lower energy.", "Nothing tests how far the two crystals would react in time, or whether this interface could be grown. Other faces, endings or oxygen contents can give very different values."], "caution": "Some of these results are doubtful; see the notes after them.", "substrate": {"formula": "Sc2O3", "space_group": "Ia-3", "lattice_lengths_A": [9.841, 9.841, 9.841], "face": "(100)", "cells_in_the_ending": 1, "outer_planes_before_relaxing": "O₂, Sc₂ at 1.2 Å, Sc₂ at 1.5 Å, O₆ at 2.3 Å (the cut goes through a plane of O₈, and leaves it partly filled, with O₂)", "on_the_relaxed_bare_face": "each element's outermost atom lies at a depth of 0.0 Å for O and 1.1 Å for Sc", "hse06_gap_eV": 5.69, "r2scan_rvv10_gap_without_spin_orbit_coupling_eV": 4.42, "spin_orbit_coupling_included": false, "bare_ionisation_energy_eV": 7.91, "bare_electron_affinity_eV": 2.22}, "film": {"formula": "ZrO2", "space_group": "P4_2/nmc", "lattice_lengths_A": [3.596, 3.596, 5.201], "face": "(001)", "cells_in_the_ending": 1, "outer_planes_before_relaxing": "O, Zr at 1.0 Å, O at 2.1 Å, O at 2.6 Å", "on_the_relaxed_bare_face": "each element's outermost atom lies at a depth of 0.0 Å for O and 1.0 Å for Zr", "note": "The lattice lengths are the unstrained crystal's, and the bare levels the strained film's.", "hse06_gap_eV": 5.69, "r2scan_rvv10_gap_without_spin_orbit_coupling_eV": 4.58, "spin_orbit_coupling_included": true, "bare_ionisation_energy_eV": 8.98, "bare_electron_affinity_eV": 3.28}, "fit": "8 cells of ZrO₂(001) on 1 of Sc₂O₃(100), with [1-10] along [001], in 96.9 Å² and 328 atoms; the film is strained by −3.2% and −3.2% in the plane and +1.7% along its normal", "values": {"valence_offset_eV": -0.58, "conduction_offset_eV": -0.57, "work_of_separation_J_per_m2": 1.89, "shortest_distance_across_A": 2.12, "interface_dipole_eV": 0.49, "alignment": "staggered (type II), with the lower conduction edge in ZrO₂ and the higher valence edge in Sc₂O₃"}, "standard_errors": {}, "definitions": {"valence_offset_eV": "The film's valence edge less the substrate's.", "conduction_offset_eV": "The film's conduction edge less the substrate's.", "work_of_separation_J_per_m2": "The energy to part the interface into two relaxed slabs, with the film still strained.", "shortest_distance_across_A": "The shortest distance between an atom of the substrate and one of the film.", "interface_dipole_eV": "How far joining raises the film's levels against the substrate's, from where a common vacuum level puts them."}, "search": ["the learned potential PET-MAD, with D3's dispersion, relaxed 32 placings of 2 pairs of endings, and has a work of separation of 1.97 J/m² for this one", "Sc₂O₃ ends, before relaxing and in one cell of its face, in O₂, Sc₂ at 1.2 Å, Sc₂ at 1.5 Å, O₆ at 2.3 Å (the cut goes through a plane of O₈, and leaves it partly filled, with O₂)", "ZrO₂ ends, before relaxing and in one cell of its face, in O, Zr at 1.0 Å, O at 2.1 Å, O at 2.6 Å"], "other_endings": ["in the same DFT with Sc₂O₃ ending in O, Sc₂ at 1.2 Å, Sc₂ at 1.5 Å, O₇ at 2.3 Å (the cut goes through a plane of O₈, and leaves it partly filled, with O), which ranks 0.15 J/m² behind: valence offset −1.38 eV, conduction offset −1.38 eV, dipole +1.37 eV and work of separation 1.85 J/m², with a bare ionisation energy of 6.22 eV for Sc₂O₃ and Zr–O nearest across (its joined cell's furthest atom, of O, moved 1.81 Å; less sure, for a rearranged joined cell)"], "bonding": "shortest distance across 2.12 Å (Zr–O, the film's atom first); contacts within 1.17 times their covalent radii and 0.7 Å of both atoms' shortest: Zr–O 4.1 per nm² at 2.12–2.14 Å, O–Sc 6.2 per nm² at 2.13–2.44 Å", "structure": {"cell_A": [[9.841, 0.0, 0.0], [0.0, 9.841, 0.0], [0.0, 0.0, 53.76]], "symbols": "O O Sc Sc Sc Sc O O O O O O O O O O Sc Sc Sc Sc Sc Sc Sc Sc O O O O O O O O O O O O Sc Sc Sc Sc Sc Sc Sc Sc O O O O O O O O O O O O Sc Sc Sc Sc Sc Sc Sc Sc O O O O O O O O O O O O Sc Sc Sc Sc Sc Sc Sc Sc O O O O O O O O O O O O Sc Sc Sc Sc Sc Sc Sc Sc O O O O O O O O O O O O Sc Sc Sc Sc Sc Sc Sc Sc O O O O O O O O O O O O Sc Sc Sc Sc Sc Sc Sc Sc O O O O O O O O O O Sc Sc Sc Sc O O O Zr O O Zr O O Zr O O Zr O O Zr O O Zr O O Zr O O Zr O O Zr O O Zr O O Zr O O Zr O O Zr O O Zr O O Zr O O Zr O O Zr O O Zr O O Zr O O Zr O O Zr O O Zr O O Zr O O Zr O O Zr O O Zr O O Zr O O Zr O O Zr O O Zr O O Zr O O Zr O O Zr O O Zr O O Zr O O Zr O O Zr O O Zr O O Zr O O Zr O O Zr O O Zr O O Zr O O Zr O O Zr O O Zr O O Zr O O Zr O O Zr O O Zr O O Zr O O Zr O O Zr O O Zr O O Zr O O Zr O", "substrate_atoms": 160, "positions_from_the_learned_potential_A": [[8.49, 6.12, 6.82], [6.27, 3.73, 6.83], [5.44, 2.52, 7.98], [9.33, 7.32, 7.99], [2.46, 0.0, 8.39], [7.38, 4.93, 7.94], [1.29, 8.14, 8.67], [8.74, 3.51, 8.98], [6.02, 6.34, 8.98], [3.63, 1.71, 8.67], [8.37, 8.75, 8.97], [6.4, 1.09, 8.97], [6.05, 3.67, 9.5], [1.22, 0.99, 9.48], [8.71, 6.17, 9.5], [3.7, 8.85, 9.48], [7.26, 7.45, 10.15], [7.51, 2.39, 10.15], [2.5, 2.33, 10.35], [2.43, 7.51, 10.35], [5.04, 0.36, 10.25], [9.57, 4.61, 10.37], [9.73, 9.48, 10.25], [5.19, 5.23, 10.37], [8.82, 1.15, 11.23], [3.82, 3.74, 11.17], [5.95, 8.69, 11.23], [1.11, 6.1, 11.17], [3.43, 1.07, 11.55], [1.5, 8.77, 11.55], [6.5, 6.04, 11.63], [8.26, 3.8, 11.63], [3.78, 6.43, 11.48], [6.12, 1.5, 11.68], [8.65, 8.34, 11.68], [1.14, 3.41, 11.48], [2.46, 4.92, 12.3], [7.38, 9.84, 12.38], [9.48, 2.45, 12.72], [0.32, 7.38, 12.71], [5.28, 7.4, 12.71], [4.6, 2.46, 12.71], [7.38, 4.92, 13.12], [2.46, 0.0, 13.08], [6.09, 3.4, 13.77], [3.75, 8.32, 13.77], [1.17, 1.52, 13.77], [8.67, 6.44, 13.77], [6.44, 8.78, 13.88], [8.32, 1.07, 13.88], [3.4, 3.85, 13.88], [1.52, 5.99, 13.88], [1.07, 8.67, 14.23], [5.99, 6.09, 14.23], [3.85, 1.17, 14.23], [8.78, 3.75, 14.23], [2.46, 2.46, 15.17], [2.46, 7.38, 15.17], [7.38, 7.38, 15.17], [7.38, 2.46, 15.17], [0.0, 5.27, 15.17], [4.92, 9.49, 15.17], [4.92, 4.57, 15.17], [0.0, 0.35, 15.17], [3.85, 6.09, 16.11], [8.78, 8.67, 16.11], [1.07, 3.75, 16.11], [5.99, 1.17, 16.11], [8.32, 5.99, 16.46], [6.44, 3.85, 16.46], [1.52, 1.07, 16.46], [3.4, 8.78, 16.46], [8.67, 1.52, 16.56], [1.17, 6.44, 16.56], [3.75, 3.4, 16.56], [6.09, 8.32, 16.56], [7.38, 0.0, 17.28], [2.46, 4.92, 17.28], [4.57, 7.38, 17.63], [5.27, 2.46, 17.63], [0.35, 2.46, 17.63], [9.49, 7.38, 17.63], [2.46, 0.0, 17.98], [7.38, 4.92, 17.98], [1.17, 8.32, 18.7], [8.67, 3.4, 18.7], [6.09, 6.44, 18.7], [3.75, 1.52, 18.7], [1.52, 3.85, 18.8], [3.4, 5.99, 18.8], [8.32, 8.78, 18.8], [6.44, 1.07, 18.8], [5.99, 3.75, 19.15], [1.07, 1.17, 19.15], [8.78, 6.09, 19.15], [3.85, 8.67, 19.15], [7.38, 7.38, 20.09], [7.38, 2.46, 20.09], [2.46, 2.46, 20.09], [2.46, 7.38, 20.09], [4.92, 0.35, 20.09], [0.0, 4.57, 20.09], [0.0, 9.49, 20.09], [4.92, 5.27, 20.09], [8.78, 1.17, 21.03], [3.85, 3.75, 21.03], [5.99, 8.67, 21.03], [1.07, 6.09, 21.03], [3.4, 1.07, 21.38], [1.52, 8.78, 21.38], [6.44, 5.99, 21.38], [8.32, 3.85, 21.38], [3.75, 6.44, 21.48], [6.09, 1.52, 21.48], [8.67, 8.32, 21.48], [1.17, 3.4, 21.48], [2.46, 4.92, 22.13], [7.38, 9.84, 22.17], [9.51, 2.46, 22.56], [0.36, 7.4, 22.56], [5.25, 7.39, 22.56], [4.55, 2.44, 22.56], [7.38, 4.92, 22.98], [2.46, 0.0, 22.9], [6.06, 3.41, 23.79], [3.74, 8.34, 23.58], [1.18, 1.5, 23.58], [8.7, 6.43, 23.78], [6.42, 8.79, 23.69], [8.34, 1.05, 23.69], [3.34, 3.82, 23.62], [1.58, 6.01, 23.62], [1.05, 8.67, 24.04], [6.0, 6.1, 24.08], [3.87, 1.17, 24.05], [8.75, 3.74, 24.09], [2.49, 2.38, 25.09], [2.42, 7.46, 25.09], [7.37, 7.58, 24.94], [7.39, 2.26, 24.95], [0.25, 5.23, 24.87], [4.86, 9.51, 25.05], [4.66, 4.61, 24.88], [0.05, 0.32, 25.05], [3.84, 6.13, 25.93], [8.62, 8.81, 25.83], [1.07, 3.71, 25.93], [6.14, 1.02, 25.83], [1.43, 1.13, 26.25], [3.49, 8.71, 26.25], [8.61, 1.61, 26.49], [1.17, 6.33, 26.23], [3.74, 3.51, 26.23], [6.15, 8.22, 26.49], [7.38, 9.83, 27.1], [2.45, 4.92, 27.09], [4.53, 7.41, 27.38], [0.38, 2.42, 27.39], [1.45, 3.82, 28.58], [3.48, 6.0, 28.58], [1.23, 8.58, 46.94], [2.46, 7.35, 45.94], [3.69, 8.58, 44.94], [1.23, 8.58, 44.26], [2.45, 9.82, 43.25], [3.68, 8.59, 42.2], [1.22, 8.59, 41.63], [2.45, 7.36, 40.59], [3.68, 8.59, 39.52], [1.22, 8.59, 39.01], [2.45, 9.82, 37.94], [3.68, 8.59, 36.87], [1.22, 8.59, 36.37], [2.45, 7.36, 35.3], [3.67, 8.59, 34.24], [1.22, 8.58, 33.68], [2.45, 9.81, 32.62], [3.75, 8.61, 31.63], [1.29, 8.61, 30.96], [2.47, 7.23, 29.98], [3.82, 8.58, 28.99], [6.15, 8.58, 46.94], [7.38, 7.35, 45.94], [8.61, 8.58, 44.94], [6.15, 8.58, 44.26], [7.37, 9.82, 43.25], [8.6, 8.59, 42.2], [6.14, 8.59, 41.63], [7.37, 7.36, 40.59], [8.6, 8.59, 39.52], [6.14, 8.59, 39.01], [7.37, 9.82, 37.94], [8.6, 8.59, 36.87], [6.14, 8.59, 36.37], [7.37, 7.36, 35.3], [8.6, 8.59, 34.23], [6.14, 8.6, 33.69], [7.37, 9.82, 32.64], [8.63, 8.56, 31.59], [6.21, 8.64, 30.99], [7.42, 7.39, 29.99], [8.41, 8.84, 28.88], [8.61, 6.12, 46.94], [9.84, 4.89, 45.94], [1.23, 6.12, 44.94], [8.61, 6.12, 44.26], [9.83, 7.36, 43.25], [1.22, 6.13, 42.2], [8.6, 6.13, 41.63], [9.83, 4.9, 40.59], [1.22, 6.13, 39.52], [8.6, 6.13, 39.01], [9.83, 7.36, 37.94], [1.22, 6.13, 36.87], [8.6, 6.13, 36.37], [9.83, 4.9, 35.3], [1.21, 6.13, 34.24], [8.6, 6.12, 33.64], [0.02, 7.33, 32.65], [1.25, 6.13, 31.62], [8.57, 6.05, 30.88], [0.07, 4.79, 29.91], [0.85, 6.44, 29.09], [1.23, 3.66, 46.94], [2.46, 2.43, 45.94], [3.69, 3.66, 44.94], [1.23, 3.66, 44.26], [2.45, 4.9, 43.25], [3.68, 3.67, 42.2], [1.22, 3.67, 41.63], [2.45, 2.44, 40.59], [3.68, 3.67, 39.52], [1.22, 3.67, 39.01], [2.45, 4.9, 37.94], [3.68, 3.67, 36.87], [1.22, 3.67, 36.37], [2.45, 2.44, 35.3], [3.69, 3.66, 34.24], [1.22, 3.66, 33.76], [2.45, 4.89, 32.7], [3.67, 3.67, 31.62], [1.24, 3.68, 31.16], [2.47, 2.59, 29.97], [4.08, 3.36, 29.09], [3.69, 6.12, 46.94], [4.92, 4.89, 45.94], [6.15, 6.12, 44.94], [3.69, 6.12, 44.26], [4.91, 7.36, 43.25], [6.14, 6.13, 42.2], [3.68, 6.13, 41.63], [4.91, 4.9, 40.59], [6.14, 6.13, 39.52], [3.68, 6.13, 39.01], [4.91, 7.36, 37.94], [6.14, 6.13, 36.87], [3.68, 6.13, 36.37], [4.91, 4.9, 35.3], [6.15, 6.12, 34.23], [3.68, 6.13, 33.76], [4.9, 7.33, 32.68], [6.16, 6.19, 31.56], [3.69, 6.11, 31.16], [4.86, 5.03, 29.9], [6.12, 6.36, 28.84], [6.15, 3.66, 46.94], [7.38, 2.43, 45.94], [8.61, 3.66, 44.94], [6.15, 3.66, 44.26], [7.37, 4.9, 43.25], [8.6, 3.67, 42.2], [6.14, 3.67, 41.63], [7.37, 2.44, 40.59], [8.6, 3.67, 39.52], [6.14, 3.67, 39.01], [7.37, 4.9, 37.94], [8.6, 3.67, 36.87], [6.14, 3.67, 36.37], [7.37, 2.44, 35.3], [8.59, 3.67, 34.23], [6.14, 3.68, 33.64], [7.37, 4.9, 32.56], [8.6, 3.62, 31.56], [6.19, 3.76, 30.88], [7.35, 2.43, 29.99], [8.64, 3.47, 28.84], [8.61, 1.2, 46.94], [9.84, 9.81, 45.94], [1.23, 1.2, 44.94], [8.61, 1.2, 44.26], [9.83, 2.44, 43.25], [1.22, 1.21, 42.2], [8.6, 1.21, 41.63], [9.83, 9.82, 40.59], [1.22, 1.21, 39.52], [8.6, 1.21, 39.01], [9.83, 2.44, 37.94], [1.22, 1.21, 36.87], [8.6, 1.21, 36.37], [9.83, 9.82, 35.3], [1.23, 1.2, 34.25], [8.6, 1.2, 33.69], [0.0, 2.46, 32.68], [1.16, 1.18, 31.63], [8.55, 1.17, 30.99], [9.83, 9.8, 30.06], [1.09, 1.24, 28.99], [3.69, 1.2, 46.94], [4.92, 9.81, 45.94], [6.15, 1.2, 44.94], [3.69, 1.2, 44.26], [4.91, 2.44, 43.25], [6.14, 1.21, 42.2], [3.68, 1.21, 41.63], [4.91, 9.82, 40.59], [6.14, 1.21, 39.52], [3.68, 1.21, 39.01], [4.91, 2.44, 37.94], [6.14, 1.21, 36.87], [3.68, 1.21, 36.37], [4.91, 9.82, 35.3], [6.14, 1.21, 34.23], [3.68, 1.21, 33.68], [4.88, 2.45, 32.65], [6.12, 1.25, 31.59], [3.62, 1.19, 30.97], [4.93, 0.02, 30.06], [6.34, 0.99, 28.88]], "relaxed_positions_A": [[8.49, 6.12, 6.82], [6.27, 3.73, 6.83], [5.44, 2.52, 7.98], [9.33, 7.32, 7.99], [2.46, 0.0, 8.39], [7.38, 4.93, 7.94], [1.29, 8.14, 8.67], [8.74, 3.51, 8.98], [6.02, 6.34, 8.98], [3.63, 1.71, 8.67], [8.37, 8.75, 8.97], [6.4, 1.09, 8.97], [6.05, 3.67, 9.5], [1.22, 0.99, 9.48], [8.71, 6.17, 9.5], [3.7, 8.85, 9.48], [7.26, 7.45, 10.15], [7.51, 2.39, 10.15], [2.5, 2.33, 10.35], [2.43, 7.51, 10.35], [5.04, 0.36, 10.25], [9.57, 4.61, 10.37], [9.73, 9.48, 10.25], [5.19, 5.23, 10.37], [8.82, 1.15, 11.23], [3.82, 3.74, 11.17], [5.95, 8.69, 11.23], [1.11, 6.1, 11.17], [3.43, 1.07, 11.55], [1.5, 8.77, 11.55], [6.5, 6.04, 11.63], [8.26, 3.8, 11.63], [3.78, 6.43, 11.48], [6.12, 1.5, 11.68], [8.65, 8.34, 11.68], [1.14, 3.41, 11.48], [2.46, 4.92, 12.3], [7.38, 9.84, 12.38], [9.48, 2.45, 12.72], [0.32, 7.38, 12.71], [5.28, 7.4, 12.71], [4.6, 2.46, 12.71], [7.38, 4.92, 13.12], [2.46, 0.0, 13.08], [6.09, 3.4, 13.77], [3.75, 8.32, 13.77], [1.17, 1.52, 13.77], [8.67, 6.44, 13.77], [6.44, 8.78, 13.88], [8.32, 1.07, 13.88], [3.4, 3.85, 13.88], [1.52, 5.99, 13.88], [1.07, 8.67, 14.23], [5.99, 6.09, 14.23], [3.85, 1.17, 14.23], [8.78, 3.75, 14.23], [2.46, 2.46, 15.17], [2.46, 7.38, 15.17], [7.38, 7.38, 15.17], [7.38, 2.46, 15.17], [0.0, 5.27, 15.17], [4.92, 9.49, 15.17], [4.92, 4.57, 15.17], [0.0, 0.35, 15.17], [3.85, 6.09, 16.11], [8.78, 8.67, 16.11], [1.07, 3.75, 16.11], [5.99, 1.17, 16.11], [8.32, 5.99, 16.46], [6.44, 3.85, 16.46], [1.52, 1.07, 16.46], [3.4, 8.78, 16.46], [8.67, 1.52, 16.56], [1.17, 6.44, 16.56], [3.75, 3.4, 16.56], [6.09, 8.32, 16.56], [7.38, 0.0, 17.28], [2.46, 4.92, 17.28], [4.57, 7.38, 17.63], [5.27, 2.46, 17.63], [0.35, 2.46, 17.63], [9.49, 7.38, 17.63], [2.46, 0.0, 17.98], [7.38, 4.92, 17.98], [1.17, 8.32, 18.7], [8.67, 3.4, 18.7], [6.09, 6.44, 18.7], [3.75, 1.52, 18.7], [1.52, 3.85, 18.8], [3.4, 5.99, 18.8], [8.32, 8.78, 18.8], [6.44, 1.07, 18.8], [5.99, 3.75, 19.15], [1.07, 1.17, 19.15], [8.78, 6.09, 19.15], [3.85, 8.67, 19.15], [7.38, 7.38, 20.09], [7.38, 2.46, 20.09], [2.46, 2.46, 20.09], [2.46, 7.38, 20.09], [4.92, 0.35, 20.09], [0.0, 4.57, 20.09], [0.0, 9.49, 20.09], [4.92, 5.27, 20.09], [8.78, 1.17, 21.03], [3.85, 3.75, 21.03], [5.99, 8.67, 21.03], [1.07, 6.09, 21.03], [3.4, 1.07, 21.38], [1.52, 8.78, 21.38], [6.44, 5.99, 21.38], [8.32, 3.85, 21.38], [3.75, 6.44, 21.48], [6.09, 1.52, 21.48], [8.67, 8.32, 21.48], [1.17, 3.4, 21.48], [2.46, 4.92, 22.13], [7.38, 9.84, 22.17], [9.51, 2.46, 22.55], [0.36, 7.4, 22.55], [5.25, 7.38, 22.55], [4.56, 2.44, 22.55], [7.38, 4.92, 22.97], [2.46, -0.0, 22.89], [6.06, 3.41, 23.79], [3.74, 8.33, 23.58], [1.18, 1.51, 23.58], [8.7, 6.43, 23.78], [6.43, 8.79, 23.69], [8.33, 1.05, 23.69], [3.33, 3.83, 23.62], [1.58, 6.01, 23.62], [1.05, 8.67, 24.04], [6.0, 6.1, 24.09], [3.87, 1.16, 24.04], [8.75, 3.74, 24.09], [2.5, 2.38, 25.08], [2.42, 7.46, 25.08], [7.36, 7.57, 24.94], [7.4, 2.27, 24.94], [0.24, 5.23, 24.87], [4.87, 9.51, 25.04], [4.67, 4.61, 24.88], [0.05, 0.33, 25.04], [3.83, 6.12, 25.92], [8.61, 8.82, 25.83], [1.08, 3.71, 25.93], [6.15, 1.01, 25.83], [1.43, 1.13, 26.25], [3.49, 8.71, 26.25], [8.61, 1.62, 26.5], [1.17, 6.33, 26.23], [3.74, 3.51, 26.24], [6.15, 8.21, 26.5], [7.38, 9.84, 27.09], [2.45, 4.92, 27.07], [4.53, 7.41, 27.37], [0.39, 2.42, 27.37], [1.45, 3.83, 28.59], [3.48, 5.99, 28.59], [1.23, 8.58, 46.95], [2.46, 7.35, 45.95], [3.69, 8.58, 44.96], [1.23, 8.58, 44.28], [2.45, 9.82, 43.26], [3.69, 8.6, 42.22], [1.23, 8.6, 41.65], [2.45, 7.36, 40.6], [3.68, 8.59, 39.53], [1.22, 8.59, 39.03], [2.45, 9.82, 37.95], [3.69, 8.59, 36.88], [1.22, 8.59, 36.38], [2.45, 7.36, 35.31], [3.68, 8.6, 34.26], [1.23, 8.58, 33.7], [2.45, 9.82, 32.63], [3.75, 8.61, 31.64], [1.29, 8.62, 30.98], [2.47, 7.23, 29.98], [3.83, 8.58, 29.01], [6.15, 8.58, 46.95], [7.38, 7.35, 45.95], [8.61, 8.58, 44.96], [6.15, 8.58, 44.28], [7.37, 9.82, 43.26], [8.61, 8.6, 42.22], [6.15, 8.6, 41.65], [7.37, 7.36, 40.6], [8.6, 8.59, 39.53], [6.14, 8.59, 39.03], [7.37, 9.82, 37.95], [8.61, 8.59, 36.88], [6.14, 8.59, 36.38], [7.37, 7.36, 35.31], [8.6, 8.59, 34.24], [6.15, 8.6, 33.71], [7.37, 9.82, 32.65], [8.64, 8.56, 31.6], [6.2, 8.64, 31.0], [7.42, 7.39, 30.0], [8.4, 8.84, 28.9], [8.61, 6.12, 46.95], [9.84, 4.89, 45.95], [1.23, 6.12, 44.96], [8.61, 6.12, 44.28], [9.83, 7.36, 43.26], [1.23, 6.14, 42.22], [8.61, 6.14, 41.65], [9.83, 4.9, 40.6], [1.22, 6.13, 39.53], [8.6, 6.13, 39.03], [9.83, 7.36, 37.95], [1.23, 6.13, 36.88], [8.61, 6.13, 36.38], [9.83, 4.9, 35.31], [1.21, 6.13, 34.25], [8.6, 6.12, 33.66], [0.02, 7.34, 32.66], [1.25, 6.13, 31.62], [8.57, 6.06, 30.9], [0.07, 4.8, 29.92], [0.84, 6.46, 29.11], [1.23, 3.66, 46.95], [2.46, 2.43, 45.95], [3.69, 3.66, 44.96], [1.23, 3.66, 44.28], [2.45, 4.9, 43.26], [3.69, 3.68, 42.22], [1.23, 3.68, 41.65], [2.45, 2.44, 40.6], [3.68, 3.67, 39.53], [1.22, 3.67, 39.03], [2.45, 4.9, 37.95], [3.69, 3.67, 36.88], [1.22, 3.67, 36.38], [2.45, 2.44, 35.31], [3.69, 3.66, 34.25], [1.22, 3.67, 33.78], [2.45, 4.9, 32.7], [3.67, 3.68, 31.63], [1.23, 3.68, 31.17], [2.46, 2.59, 29.98], [4.09, 3.35, 29.11], [3.69, 6.12, 46.95], [4.92, 4.89, 45.95], [6.15, 6.12, 44.96], [3.69, 6.12, 44.28], [4.91, 7.36, 43.26], [6.15, 6.14, 42.22], [3.69, 6.14, 41.65], [4.91, 4.9, 40.6], [6.14, 6.13, 39.53], [3.68, 6.13, 39.03], [4.91, 7.36, 37.95], [6.15, 6.13, 36.88], [3.68, 6.13, 36.38], [4.91, 4.9, 35.31], [6.15, 6.13, 34.24], [3.68, 6.13, 33.78], [4.9, 7.34, 32.69], [6.16, 6.19, 31.57], [3.69, 6.12, 31.17], [4.85, 5.02, 29.91], [6.13, 6.33, 28.86], [6.15, 3.66, 46.95], [7.38, 2.43, 45.95], [8.61, 3.66, 44.96], [6.15, 3.66, 44.28], [7.37, 4.9, 43.26], [8.61, 3.68, 42.22], [6.15, 3.68, 41.65], [7.37, 2.44, 40.6], [8.6, 3.67, 39.53], [6.14, 3.67, 39.03], [7.37, 4.9, 37.95], [8.61, 3.67, 36.88], [6.14, 3.67, 36.38], [7.37, 2.44, 35.31], [8.6, 3.67, 34.24], [6.14, 3.68, 33.66], [7.37, 4.9, 32.57], [8.6, 3.63, 31.58], [6.19, 3.76, 30.9], [7.35, 2.43, 30.0], [8.63, 3.48, 28.86], [8.61, 1.2, 46.95], [9.84, 9.81, 45.95], [1.23, 1.2, 44.96], [8.61, 1.2, 44.28], [9.83, 2.44, 43.26], [1.23, 1.22, 42.22], [8.61, 1.22, 41.65], [9.83, 9.82, 40.6], [1.22, 1.21, 39.53], [8.6, 1.21, 39.03], [9.83, 2.44, 37.95], [1.23, 1.21, 36.88], [8.61, 1.21, 36.38], [9.83, 9.82, 35.31], [1.23, 1.2, 34.26], [8.6, 1.2, 33.71], [0.0, 2.46, 32.69], [1.16, 1.18, 31.64], [8.55, 1.18, 31.0], [9.83, 9.79, 30.07], [1.08, 1.24, 29.01], [3.69, 1.2, 46.95], [4.92, 9.81, 45.95], [6.15, 1.2, 44.96], [3.69, 1.2, 44.28], [4.91, 2.44, 43.26], [6.15, 1.22, 42.22], [3.69, 1.22, 41.65], [4.91, 9.82, 40.6], [6.14, 1.21, 39.53], [3.68, 1.21, 39.03], [4.91, 2.44, 37.95], [6.15, 1.21, 36.88], [3.68, 1.21, 36.38], [4.91, 9.82, 35.31], [6.14, 1.22, 34.24], [3.68, 1.21, 33.7], [4.88, 2.46, 32.66], [6.12, 1.25, 31.6], [3.62, 1.19, 30.98], [4.93, 0.03, 30.06], [6.36, 0.98, 28.9]], "largest_force_eV_per_A": 0.043}, "notes_on_the_results": {"warnings": ["Sc₂O₃'s bare levels, and so the dipole, are those of its partly filled plane, and may be far from a real surface's. So may the line-up, where the crystals hardly bond.", "In the slab of ZrO₂, the elements' potentials have shifted from the bulk's by amounts that differ by 0.46 eV, and their mean places its edges."]}, "run_times": ["structure search with the learned potential PET-MAD and D3 (328 atoms): 1,079 s on 16 vCPUs (AMD EPYC).", "r²SCAN+rVV10 potentials and edges of a bulk crystal in our DFT code, 2 runs (6 to 40 atoms): 4 to 10 s each on 16 vCPUs (AMD EPYC, Intel Xeon).", "HSE06 band edges of a bulk crystal in our DFT code (40 atoms): 41 s on 60 vCPUs (AMD EPYC).", "HSE06 band edges of a bulk crystal in our DFT code (6 atoms): 6 s on 16 vCPUs (AMD EPYC).", "r²SCAN+rVV10 relaxation of a slab in our DFT code, 6 runs (160 to 328 atoms): 115 to 3,894 s each on 16 vCPUs (AMD EPYC, Intel Xeon).", "r²SCAN+rVV10 single point of a slab in our DFT code, 5 runs (160 to 328 atoms): 61 to 416 s each on 16 vCPUs (AMD EPYC, Intel Xeon)."]}